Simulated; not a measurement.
{"film": "amorphous In–Ga oxide (In:Ga = 3:1)", "defect": "an oxygen vacancy", "series": "Oxygen vacancies in amorphous In–Ga oxide (In:Ga = 3:1), from site to site", "method": "Plane-wave PAW DFT in our DFT code, at the one k-point (¼, ¼, ¼) and at the film's own fixed lattice. r²SCAN found the structures, with the middle of a smooth cutoff at 330 eV in the searches and then at 540 eV. HSE06, DD-PBE0 and HISS are single points at those structures, at 510 eV. DD-PBE0 has 1/ε∞ = 0.255 of exact exchange, by the film's calculated ε∞, and HISS is a double range-separated hybrid. An even number of electrons was relaxed without spin, and then tested for a lower magnetic state in r²SCAN, but in the hybrids only at saddles with a narrow gap. \"HSE06, relaxed\" is no single point, but has each structure converged again in HSE06. At each charge DFT relaxed starting structures about the site, and for a full shell that stayed there a learned potential proposed more. The lowest form at the site was taken, which needn't be the lowest in the cell. Where hops were searched, it then settled, step by step, into any lower minimum that it reaches with its electrons kept, either over less than 0.2 eV or, if that minimum is no hop away, by a way no higher than its lowest hop. Values are for the settled form unless they say otherwise. A vacancy lies at that O site of the perfect film which is left over when all O are matched to those by the least movement, so it can move while trapped electrons stay on some of the same metals. An ionised one often settles at another site, and its main level then includes that move. Annealing, which wasn't done, would let an ionised one find lower sites and the glass close up further about it, and so raise its levels. A hop moves an O or H by over 1.5 Å to another site, or changes what an H is bonded to. It keeps any trapped electrons at every minimum and saddle on its way, and in r²SCAN has a barrier back of at least 0.15 eV. Its barrier is r²SCAN's highest saddle over the start, with no zero-point energy or correction for images. Where it has several, those within 0.1 eV of that one were tested too, and some lower ones, as where its prefactor is large. Its rate adds the waiting time over any of them that lengthens the wait by a quarter or more in some method. An untested one may still be the slowest. A rate is along that one way, and counts no time in any minimum but the start. A hop's end may fall further. A single hop may be undone, so these aren't the activation energies of diffusion. Climbing-image nudged elastic bands (NEBs) ran towards the likeliest neighbouring minima. A saddle was sought at each hump, and any that converged was relaxed down both sides, until saddles, or NEBs with no hump, joined the two ends, or a few rounds had run. The lowest hops found are given, with each sort of end in turn. Rates are from harmonic transition-state theory with quantum modes and no thermal expansion, times Skodje and Truhlar's tunnelling factor for a parabolic barrier. A prefactor is one saddle's rate divided by exp(−barrier/kT), so it includes the zero-point energy, which the barrier leaves out. Every method's rate has r²SCAN's prefactor, in which any other mode within 15 cm⁻¹ of zero counts as 15. The modes are the whole cell's, at the lower cutoff. Structures and charges are r²SCAN's. In, Ga and Zn count as bonded to O within 2.65, 2.35 and 2.5 Å, and to H within 2.45, 2.2 and 2.25. A bond to O is broken or made if it passes that by 0.15 Å on both sides. Coordinates are in Å from the O, the vacant site, the H or the middle of two H.", "film's_making": "The film is modelled by 8 cubic, periodic and stoichiometric cells of 180 atoms, with no surface and no hydrogen of their own. A learned potential cooled each from a melt, at 10 K/ps from 1,900 to 700 K, at no pressure. r²SCAN relaxed the cells to zero pressure, though a cube keeps a shear stress of about 1 GPa, and aged them: it put a vacancy (neutral, and +2) or a proton at each O, or a hydride beside each metal atom, relaxed, undid that and relaxed again, and kept any form that was over 0.04 eV lower with no O–O or metal–metal bond. A wider search can still find lower ones. A sputtered or ALD film isn't made so, and its structure may differ.", "known_errors": "At 34 sites r²SCAN's search was repeated with twice the effort and another seed. Of their 50 lowest barriers, 37 stayed within 0.05 eV. The rest moved by a median of 24%, and three several-fold, mostly as the defect began in another form. At the full cutoff and with opposite finite differences, 12 hops' r²SCAN prefactors moved by 0.08 of a decade (root mean square; 20%), but the harmonic approximation itself wasn't tested. Converged again in cells eight times as large, in r²SCAN at the lower cutoff, 61 barriers moved by 0.10 eV (root mean square; 12% of their mean), and most where the defect rearranges the film widely. Nine more had saddles whose filled level lay over r²SCAN's conduction edge or within 0.3 eV of it, and at least four of those ionised. Even with their electrons kept at the defect, the nine fell by 25% on average (17% in HSE06 at those structures), and two by over 75%. At the same structures, 31 r²SCAN barriers differed in VASP by 0.05 eV (root mean square; 6%). Against the RPA at the same structures, 36 barriers of defects with H were on average 12% lower in r²SCAN, and 7 to 8% in HSE06 and DD-PBE0, while HISS's scattered by 12%. For 24 of bare vacancies, the root mean square difference was 5% in HSE06 and DD-PBE0, 10% in r²SCAN and 14% in HISS. ", "lab_check": "We found no measured barrier or rate that is known to be this defect's, so these values are unchecked. Models of films' anneals and transistors' drift that were built on like calculations have missed their tests against measurements.", "cell": {"atoms": "In54 Ga18 O108", "side_Å": 13.35, "film's_density_g/cm³": 6.51}, "site": "cell 3, site 103 (In4), an O that was chosen at random, apart from its cell's others", "charges": [{"charge": "+2", "start": {"vacant_O_site_in_the_perfect_film,_which_isn't_the_chosen_one": {"its_metals_(and_how_many_O_each_has)": "Ga at 1.82 Å (4 O), In at 2.08 Å (5 O), In at 2.13 Å (5 O)", "Bader_charge_e": -1.27, "electron's_potential_energy_over_the_mean_at_O_eV": -0.14}}, "search": "22 relaxations at neighbouring places, 28 NEBs and 35 saddles, after pooling with another search in this cell", "hops": [{"hop": "the vacancy moves", "saddles_on_the_way": 2, "at_the_highest": "a rearrangement on the way", "film's_change": {"furthest_move": "O by 1.65 Å", "move_over_0.5_Å": "3 O, 2 In and 1 Ga", "bonds_broken": "5 In–O and 1 Ga–O", "bonds_made": "4 In–O and 1 Ga–O"}, "saddle": {"its_unstable_mode_moves_most": "In", "moving_O's_metals": "In at 2.09 Å (5 O), In at 2.22 Å (6 O), Ga at 2.33 Å (5 O)", "atoms_within_3.5_Å_of_the_moving_O_xyz": "O 0.00 0.00 0.00; In -0.44 -2.04 0.11; In -1.15 0.39 -1.86; Ga 0.52 2.27 -0.11; O 2.11 1.58 -0.68; In 2.62 0.11 0.73; O -1.10 2.41 -1.03; O -1.04 -1.74 -2.02; O -0.19 2.43 1.55; O 0.90 0.05 -3.06; O 2.20 -0.93 2.36; O 1.42 -3.06 0.41", "imaginary_wavenumber_cm⁻¹": 66}, "end": {"metals_about_the_emptied_site": "In3"}, "end_over_the_start_eV": {"r²SCAN": 0.68, "HSE06": 0.66, "DD-PBE0": 0.67, "HISS": 0.71}, "barrier_eV": {"r²SCAN": 0.83, "HSE06": 0.88, "DD-PBE0": 0.89, "HISS": 1.0}, "barrier's_range_across_methods": {"eV": 0.16, "percent_of_their_mean": 18}, "zero-point_change_eV": -0.02, "rates": {"100 °C": {"prefactor_THz": 8.0, "log10_of_the_rate_per_second": {"r²SCAN": 1.6, "HSE06": 1.0, "DD-PBE0": 0.9, "HISS": -0.6}, "range_in_decades": 2.2}, "250 °C": {"prefactor_THz": 7.7, "log10_of_the_rate_per_second": {"r²SCAN": 4.9, "HSE06": 4.4, "DD-PBE0": 4.3, "HISS": 3.3}, "range_in_decades": 1.6}, "400 °C": {"prefactor_THz": 7.5, "log10_of_the_rate_per_second": {"r²SCAN": 6.6, "HSE06": 6.3, "DD-PBE0": 6.2, "HISS": 5.4}, "range_in_decades": 1.2}}}, {"hop": "the vacancy moves", "saddles_on_the_way": 2, "film's_change": {"furthest_move": "O by 1.63 Å", "move_over_0.5_Å": "6 O, 1 Ga and 2 In", "bonds_broken": "6 In–O and 1 Ga–O", "bonds_made": "4 In–O and 2 Ga–O"}, "saddle": {"its_unstable_mode_moves_most": "O", "moving_O's_metals": "In at 2.02 Å (5 O), In at 2.10 Å (5 O), In at 2.42 Å (6 O)", "atoms_within_3.5_Å_of_the_moving_O_xyz": "O 0.00 0.00 0.00; In 0.79 -1.25 1.37; In -0.70 1.39 -1.41; In -1.88 -1.26 -0.86; Ga 1.32 2.06 0.96; O -1.06 -0.34 -2.65; O 1.79 0.50 2.22; O -2.63 1.00 -0.74; O 0.05 2.96 -0.21; O -2.23 -1.73 1.17; O 2.04 0.79 -2.29; O 0.29 -3.30 0.83", "imaginary_wavenumber_cm⁻¹": 172}, "end": {"metals_about_the_emptied_site": "In4"}, "end_over_the_start_eV": {"r²SCAN": 0.79, "HSE06": 0.81, "DD-PBE0": 0.82, "HISS": 0.92}, "barrier_eV": {"r²SCAN": 1.38, "HSE06": 1.41, "DD-PBE0": 1.42, "HISS": 1.55}, "barrier's_range_across_methods": {"eV": 0.17, "percent_of_their_mean": 12}, "zero-point_change_eV": -0.03, "rates": {"100 °C": {"prefactor_THz": 15.0, "log10_of_the_rate_per_second": {"r²SCAN": -5.5, "HSE06": -5.8, "DD-PBE0": -6.0, "HISS": -7.8}, "range_in_decades": 2.3}, "250 °C": {"prefactor_THz": 14.0, "log10_of_the_rate_per_second": {"r²SCAN": -0.2, "HSE06": -0.4, "DD-PBE0": -0.5, "HISS": -1.8}, "range_in_decades": 1.6}, "400 °C": {"prefactor_THz": 13.0, "log10_of_the_rate_per_second": {"r²SCAN": 2.8, "HSE06": 2.6, "DD-PBE0": 2.5, "HISS": 1.5}, "range_in_decades": 1.3}}, "notes": ["At the saddle, relaxing in HSE06 led to another structure, with a move of 1.1 Å, so that has no value."]}, {"hop": "the vacancy moves", "saddles_on_the_way": 2, "film's_change": {"furthest_move": "O by 2.40 Å", "move_over_0.5_Å": "10 O, 1 Ga and 3 In", "bonds_broken": "4 In–O and 2 Ga–O", "bonds_made": "4 In–O and 2 Ga–O"}, "saddle": {"its_unstable_mode_moves_most": "O", "moving_O's_metals": "Ga at 1.82 Å (4 O), In at 2.04 Å (5 O), In at 2.55 Å (5 O)", "atoms_within_3.5_Å_of_the_moving_O_xyz": "O 0.00 0.00 0.00; Ga 1.60 0.55 0.67; In -0.35 -0.29 -1.99; In -1.04 1.94 1.29; In 0.63 -2.60 0.36; O 0.95 1.90 1.67; O 2.00 -1.04 1.63; O 0.06 -2.36 -1.74; O -1.84 2.22 -0.67; O -2.40 -0.62 -1.65; O 3.15 0.62 -0.30; Ga -3.18 0.65 -0.65; O -1.67 0.81 2.92", "imaginary_wavenumber_cm⁻¹": 97}, "end": {"metals_about_the_emptied_site": "In3Ga"}, "end_over_the_start_eV": {"r²SCAN": 1.59, "HSE06": 1.62, "DD-PBE0": 1.64, "HISS": 1.85}, "barrier_eV": {"r²SCAN": 1.75, "HSE06": 1.86, "DD-PBE0": 1.88, "HISS": 2.17}, "barrier's_range_across_methods": {"eV": 0.42, "percent_of_their_mean": 22}, "zero-point_change_eV": -0.05, "rates": {"100 °C": {"prefactor_THz": 68.0, "log10_of_the_rate_per_second": {"r²SCAN": -9.8, "HSE06": -11.3, "DD-PBE0": -11.6, "HISS": -15.5}, "range_in_decades": 5.7}, "250 °C": {"prefactor_THz": 58.0, "log10_of_the_rate_per_second": {"r²SCAN": -3.1, "HSE06": -4.2, "DD-PBE0": -4.4, "HISS": -7.2}, "range_in_decades": 4.1}, "400 °C": {"prefactor_THz": 54.0, "log10_of_the_rate_per_second": {"r²SCAN": 0.6, "HSE06": -0.2, "DD-PBE0": -0.3, "HISS": -2.5}, "range_in_decades": 3.2}}, "notes": ["At the end, relaxing in HSE06 led to another structure, with a move of 0.7 Å, so that has no value."]}], "notes": ["At the start, relaxing in HSE06 led to another structure, with a move of 1.1 Å, so that has no value."]}, {"charge": "0", "start": {"vacant_O_site_in_the_perfect_film": {"its_metals_(and_how_many_O_each_has)": "In at 2.03 Å (6 O), In at 2.07 Å (5 O), In at 2.16 Å (6 O), In at 2.50 Å (6 O)", "Bader_charge_e": -1.27, "electron's_potential_energy_over_the_mean_at_O_eV": 0.08}, "trapped_electrons": {"of_the_highest_filled_level": "In with 3 O has 30% (and gains 0.84 e), In with 5 O has 7% (and gains 0.14 e)", "closest_of_those_metals": "In–In at 2.89 Å, against 3.18 in the perfect film"}}, "search": "13 relaxations at neighbouring places, 22 NEBs and 21 saddles", "ionising": "It can give electrons to the conduction band. In r²SCAN the lowest such way found has its top 0.22 eV over the start. That is only an upper bound, and has no rate, since the band lies well over its true edge at this k-point. That way is lower than any hop that was found at this charge, so in r²SCAN it would probably ionise first.", "hops": [{"hop": "the vacancy moves", "saddles_on_the_way": 1, "film's_change": {"furthest_move": "O by 3.45 Å", "move_over_0.5_Å": "8 O and 5 In", "bonds_broken": "10 In–O and 1 Ga–O", "bonds_made": "10 In–O and 1 Ga–O"}, "saddle": {"its_unstable_mode_moves_most": "O", "moving_O's_metals": "In at 2.06 Å (5 O), In at 2.20 Å (5 O), In at 2.33 Å (5 O), In at 2.35 Å (6 O)", "atoms_within_3.5_Å_of_the_moving_O_xyz": "O 0.00 0.00 0.00; In 0.80 -1.10 -1.55; In 0.28 1.93 1.02; In 0.85 -0.75 2.03; In -2.26 -0.34 0.55; O -1.09 -1.61 1.70; O -2.04 1.73 0.86; O 1.89 1.14 -1.84; O 0.24 -3.11 -1.06; O -2.92 -0.46 -1.50; O -0.14 3.34 -0.48; O 1.48 -2.64 1.55", "imaginary_wavenumber_cm⁻¹": 134}, "end": {"trapped_electrons": {"of_the_highest_filled_level": "In with 3 O has 22% (and gains 0.73 e), In with 4 O has 13% (and gains 0.40 e)", "closest_of_those_metals": "In–In at 2.75 Å, against 3.09 in the perfect film"}, "metals_about_the_emptied_site": "In4"}, "end_over_the_start_eV": {"r²SCAN": 0.22, "HSE06": 0.08, "DD-PBE0": 0.06, "HISS": -0.11, "HSE06, relaxed": 0.08}, "barrier_eV": {"r²SCAN": 1.89, "HSE06": 2.11, "DD-PBE0": 2.18, "HISS": 2.59, "HSE06, relaxed": 2.12}, "barrier's_range_across_methods": {"eV": 0.7, "percent_of_their_mean": 32}, "zero-point_change_eV": -0.06, "rates": {"100 °C": {"prefactor_THz": 480.0, "log10_of_the_rate_per_second": {"DD-PBE0": -14.8}}, "250 °C": {"prefactor_THz": 390.0, "log10_of_the_rate_per_second": {"DD-PBE0": -6.4}}, "400 °C": {"prefactor_THz": 360.0, "log10_of_the_rate_per_second": {"DD-PBE0": -1.8}}}, "notes": ["At the saddle, in r²SCAN, HSE06, HISS and relaxed HSE06, the highest filled level lies over the conduction edge or within 0.3 eV of it, so in a larger cell the band may take its electrons."]}], "notes": ["Its first way out only rearranged the O about it, while its electrons stayed on the same two metals. The search went on past such minima, and counted them as its own site.", "At the start, in r²SCAN, the highest filled level lies over the conduction edge or within 0.3 eV of it, so in a larger cell the band may take its electrons."]}], "note_on_the_runs": "A run of rough relaxations has up to four, with the time of all and the steps of the longest.", "run_times": ["rough r²SCAN relaxations of a search, in our DFT code, 7 runs (179 atoms): 58 to 351 s each on 8 vCPUs (AMD EPYC).", "rough r²SCAN bands, with their saddles and descents, in our DFT code, 47 runs (179 atoms): 128 to 2,375 s each on 8 vCPUs (AMD EPYC, AMD EPYC 9755, Intel Xeon).", "a rough r²SCAN saddle and its descents, in our DFT code, 5 runs (179 atoms): 333 to 480 s each on 4 vCPUs (AMD EPYC, AMD EPYC 9755, Intel Xeon).", "rough r²SCAN relaxations of a search, in our DFT code, 3 runs (179 atoms): 711 to 1,015 s each on 4 vCPUs (AMD EPYC 9755).", "r²SCAN saddle search and single point, in our DFT code, 5 runs (179 atoms): 225 to 824 s each on 8 vCPUs (AMD EPYC, AMD EPYC 9755, Intel Xeon).", "single points in HSE06, DD-PBE0, HISS, with the search for lower states, in our DFT code, 8 runs (179 atoms): 39 to 147 s each on one H100.", "HSE06 saddle search and single point, in our DFT code, 4 runs (179 atoms): 34 to 79 s each on one H100.", "r²SCAN relaxation and single point, in our DFT code, 4 runs (179 atoms): 186 to 732 s each on 8 vCPUs (AMD EPYC, AMD EPYC 9755, Intel Xeon).", "HSE06 relaxation and single point, in our DFT code, 4 runs (179 atoms): 22 to 31 s each on one H100.", "the whole cell's rough r²SCAN force constants, by finite differences, in our DFT code, 7 runs (179 atoms): 195 to 298 s each on one H100.", "rough r²SCAN bands, with their saddles and descents, in our DFT code, 3 runs (179 atoms): 18 to 54 s each on one H100.", "the whole cell's rough r²SCAN force constants, by finite differences, in our DFT code (179 atoms): 22,163 s on 4 vCPUs (AMD EPYC).", "single points in r²SCAN, HSE06, DD-PBE0, HISS, with the search for lower states, in our DFT code, 3 runs (179 atoms): 42 to 43 s each on one H100."]}